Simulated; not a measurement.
{"material": "P4/mmm BaNb₇O₉(001) on R3m GeTe(11-20)", "family": "metals on semiconductors and insulators", "design": {"substrate": "GeTe", "film": "BaNb7O9", "fit": 1}, "method": "One abrupt interface between two stoichiometric slabs in vacuum, at 0 K, with the film strained to the substrate. Indices are on the axes of each space group's standard setting. Each crystal was relaxed beforehand in r²SCAN+rVV10 in VASP. The learned potential PET-MAD ranked its faces and endings, and with D3 chose the arrangement, and but for magnetic metals and some other magnets set the film's thinning and inner displacements and each slab's far face, which DFT holds as they are. r²SCAN+rVV10 in our DFT code (PAW, 480 eV, dipole correction) relaxed up to 6 Å on each side of the interface, and the same atoms of each slab alone, for up to three pairs of endings. The values are those of the pair with the highest work of separation less the cost of its two cuts, which is the potential's less what the bare slabs gain in DFT. Band edges are those of the unstrained bulk crystals in HSE06, plus any spin–orbit shift, lined up by the atoms' potentials in each slab's middle, and followed to the interface along any field there. The spin–orbit shifts of GeTe are HSE06's own, on that build. They're how far the whole zone's edges move, against the mean potential, when the coupling is turned on.", "check_against_measurements": {"summary": "The barriers were compared with published measurements on 249 pairs, whatever face was measured and with a pair's two barriers related by its measured gap, and were 0.45 eV off for electrons and 0.53 for holes (root mean square), with the largest misses on wide gaps. Their differences between two substrates under one metal beat predicting none, though for electrons only narrowly without the gaps of over 5 eV, but those between two metals on one substrate didn't: they were 0.44 eV off against 0.38, though 70% of those measured at 0.2 eV or more had the right sign. The works were compared with those of 62 pairs, mostly from liquid drops on ceramics or glass and then raised by 28% (the median by which the solid metals' calculated surface energies exceed their liquids' measured surface tensions), and were 0.76 J/m² too high on average, most of all on nitrides, SiC and diamond, and their differences were worse than predicting none (1.04 against 0.54 J/m²). The dipole is unchecked. Where two metals' barriers were calculated to differ by 0.65 eV or more, the measured difference was typically a third of that, so a ranking of metals is the calculation's, and may not hold in real contacts. The 25 electron barriers that were calculated at 0.6 eV or less, with 1.5 eV or more for holes, were 0.5 eV too low on average. About a fifth of the library was added after this comparison: most of its magnets, ordered alloys and semimetals, every crystal of over 24 atoms, and those with Pr, Nd or a noble gas. Eleven electron barriers with those metals, seven of them Cr's, were then 0.77 eV off, or 0.43 without Cr on BN, which was 2.2 eV too low. Three more were stopped unfinished.", "properties": {"electron barrier": {"bar": "missed, with an error in a change of substrate of 0.63 eV, against a bar of 0.40 and 1.31 for predicting no change", "least_change_taken_as_resolved": "0.65 eV"}, "hole barrier": {"bar": "missed, with an error in a change of substrate of 0.80 eV, against a bar of 0.40 and 1.71 for predicting no change", "least_change_taken_as_resolved": "0.8 eV"}}, "failed": {"a barrier's change between two metals on one substrate": "an error of 0.44 eV, against a bar of 0.40 and 0.38 for predicting no change", "work of separation": "an error in a change of 1.04 J/m², against a bar of 0.45 and 0.54 for predicting no change"}}, "known_limit": "Against measurements of liquid metals on crystals with a gap, this method's works of separation did worse than predicting no change. They are those of ideal, clean faces, and can be many times the measured ones, above all on diamond, SiC and nitrides. Our DFT code often warns that a k-mesh, which is shifted off Γ, lacks the crystal's symmetry. For 107 bulk crystals with that warning, the HSE06 gaps were within 0.1 eV of VASP's. Its effect on the slabs is untested.", "warnings": ["Nothing tests how far the two crystals would react in time, or whether this interface could be grown. Other faces, endings or oxygen contents can give very different values."], "caution": "Some of these results are doubtful; see the notes after them.", "substrate": {"formula": "GeTe", "space_group": "R3m", "lattice_lengths_A": [4.177, 4.177, 10.751], "face": "(11-20)", "cells_in_the_ending": 1, "outer_planes_before_relaxing": "GeTe, GeTe at 2.1 Å", "on_the_relaxed_bare_face": "each element's outermost atom lies at a depth of 0.0 Å for Te and 0.2 Å for Ge", "hse06_gap_eV": 0.6, "r2scan_rvv10_gap_without_spin_orbit_coupling_eV": 0.55, "spin_orbit_coupling_included": true, "bare_ionisation_energy_eV": 4.66, "bare_electron_affinity_eV": 4.06}, "film": {"formula": "BaNb7O9", "space_group": "P4/mmm", "lattice_lengths_A": [4.191, 4.191, 12.408], "face": "(001)", "cells_in_the_ending": 1, "outer_planes_before_relaxing": "NbO₂, Nb₂O at 2.1 Å", "on_the_relaxed_bare_face": "each element's outermost atom lies at a depth of 0.0 Å for O, 0.1 Å for Nb and 10.3 Å for Ba", "note": "The lattice lengths are the unstrained crystal's, and the bare levels the strained film's.", "bare_work_function_eV": 2.93}, "fit": "6 cells of BaNb₇O₉(001) on 4 of GeTe(11-20), with [110] along [2-201], in 103.7 Å² and 190 atoms; the film is strained by +2.4% and −3.9% in the plane and +0.7% along its normal", "values": {"electron_barrier_eV": 0.27, "hole_barrier_eV": 0.33, "work_of_separation_J_per_m2": 0.8, "shortest_distance_across_A": 2.85, "interface_dipole_eV": -1.4}, "standard_errors": {"work_of_separation_J_per_m2": 0.03, "electron_barrier_eV": 0.11, "hole_barrier_eV": 0.11, "interface_dipole_eV": 0.81, "shortest_distance_across_A": 0.35}, "definitions": {"electron_barrier_eV": "The substrate's conduction edge less the Fermi level.", "hole_barrier_eV": "The Fermi level less the substrate's valence edge.", "work_of_separation_J_per_m2": "The energy to part the interface into two relaxed slabs, with the film still strained.", "shortest_distance_across_A": "The shortest distance between an atom of the substrate and one of the film.", "interface_dipole_eV": "How far joining raises the film's levels against the substrate's, from where a common vacuum level puts them.", "standard_errors": "Rough allowances for tied endings, a field in a slab, charge in r²SCAN's bands or a semimetal's gap on the k-mesh. They aren't statistical, and leave out the method's own error."}, "search": ["the learned potential PET-MAD, with D3's dispersion, relaxed 32 placings of 2 pairs of endings, and has a work of separation of 0.79 J/m² for this one", "GeTe ends, before relaxing and in one cell of its face, in GeTe, GeTe at 2.1 Å", "BaNb₇O₉ ends, before relaxing and in one cell of its face, in NbO₂, Nb₂O at 2.1 Å"], "other_endings": ["in the same DFT with BaNb₇O₉ ending in BaO, NbO₂ at 2.0 Å, which ranks 0.07 J/m² behind: electron barrier 0.06 eV, hole barrier 0.54 eV, dipole −3.01 eV and work of separation 0.74 J/m², with a bare work function of 1.11 eV for BaNb₇O₉ and Ba–Te nearest across (its joined cell's furthest atom, of Ge, moved 0.40 Å; less sure, for charge in r²SCAN's own bands)", "another pair of endings ties with the first, in this ranking or in the potential's alone, so its values could have come first"], "bonding": "shortest distance across 2.85 Å (Nb–Ge, the film's atom first); contacts within 1.17 times their covalent radii and 0.7 Å of both atoms' shortest: Nb–Ge 2.9 per nm² at 2.85–3.07 Å, Nb–Te 2.9 per nm² at 2.89–3.15 Å", "structure": {"cell_A": [[0.281, 6.002, 0.0], [-17.278, 0.0, 0.0], [0.0, 0.0, 48.0]], "symbols": "Ge Te Ge Te Ge Te Ge Te Ge Te Ge Te Ge Te Ge Te Ge Te Ge Te Ge Te Ge Te Ge Te Ge Te Ge Te Ge Te Ge Te Ge Te Ge Te Ge Te Ge Te Ge Te Ge Te Ge Te Ge Te Ge Te Ge Te Ge Te Ge Te Ge Te Ge Te Ge Te Ge Te Ge Te Ge Te Ge Te Ge Te Ge Te Ge Te Ge Te Ge Te Ge Te Ge Te Ge Te Ba O O O Nb Nb Nb O Nb O O O Nb Nb Nb O O Ba O O O Nb Nb Nb O Nb O O O Nb Nb Nb O O Ba O O O Nb Nb Nb O Nb O O O Nb Nb Nb O O Ba O O O Nb Nb Nb O Nb O O O Nb Nb Nb O O Ba O O O Nb Nb Nb O Nb O O O Nb Nb Nb O O Ba O O O Nb Nb Nb O Nb O O O Nb Nb Nb O O", "substrate_atoms": 88, "positions_from_the_learned_potential_A": [[-8.94, 0.07, 7.2], [-8.85, 2.76, 6.93], [-10.88, 2.94, 8.81], [-10.87, 5.78, 9.0], [-8.73, 0.08, 11.27], [-8.82, 2.79, 11.19], [-10.68, 2.99, 13.26], [-10.83, 5.79, 13.26], [-8.38, 5.99, 15.35], [-8.81, 2.79, 15.35], [-10.68, 2.99, 17.44], [-10.83, 5.79, 17.44], [-8.38, 5.99, 19.52], [-8.81, 2.79, 19.52], [-10.68, 2.99, 21.61], [-10.83, 5.79, 21.61], [-8.75, 0.07, 23.61], [-8.82, 2.79, 23.7], [-11.0, 2.84, 25.94], [-10.9, 5.69, 25.98], [-8.64, 0.06, 27.9], [-8.99, 2.72, 27.82], [-4.62, 0.07, 7.2], [-4.53, 2.76, 6.93], [-6.56, 2.94, 8.81], [-6.56, 5.78, 9.0], [-4.41, 0.08, 11.27], [-4.5, 2.79, 11.19], [-6.36, 2.99, 13.26], [-6.51, 5.79, 13.26], [-4.06, 5.99, 15.35], [-4.49, 2.79, 15.35], [-6.36, 2.99, 17.44], [-6.51, 5.79, 17.44], [-4.06, 5.99, 19.52], [-4.49, 2.79, 19.52], [-6.36, 2.99, 21.61], [-6.51, 5.79, 21.61], [-4.44, 0.04, 23.56], [-4.51, 2.8, 23.75], [-6.54, 2.95, 25.88], [-6.5, 5.79, 25.93], [-4.54, 0.01, 27.74], [-4.46, 2.73, 27.75], [-0.3, 0.07, 7.2], [-0.21, 2.76, 6.93], [-2.24, 2.94, 8.81], [-2.24, 5.78, 9.0], [-0.09, 0.08, 11.27], [-0.18, 2.79, 11.19], [-2.04, 2.99, 13.26], [-2.19, 5.79, 13.26], [0.26, 5.99, 15.35], [-0.17, 2.79, 15.35], [-2.04, 2.99, 17.44], [-2.19, 5.79, 17.44], [0.26, 5.99, 19.52], [-0.17, 2.79, 19.52], [-2.04, 2.99, 21.61], [-2.19, 5.79, 21.61], [-0.07, 0.04, 23.6], [-0.16, 2.79, 23.67], [-2.11, 2.94, 25.86], [-2.21, 5.77, 25.86], [-0.4, 0.06, 27.76], [-0.05, 2.71, 27.78], [-13.26, 0.07, 7.2], [-13.17, 2.76, 6.93], [-15.2, 2.94, 8.81], [-15.19, 5.78, 9.0], [-13.05, 0.08, 11.27], [-13.14, 2.79, 11.19], [-15.0, 2.99, 13.26], [-15.14, 5.79, 13.26], [-12.7, 5.99, 15.35], [-13.13, 2.79, 15.35], [-15.0, 2.99, 17.44], [-15.14, 5.79, 17.44], [-12.7, 5.99, 19.52], [-13.13, 2.79, 19.52], [-15.0, 2.99, 21.61], [-15.14, 5.79, 21.61], [-13.01, 0.01, 23.69], [-13.11, 2.77, 23.63], [-15.13, 2.87, 25.87], [-15.21, 5.7, 25.97], [-13.26, 0.06, 27.71], [-13.19, 2.72, 27.79], [-13.14, 2.78, 40.98], [-13.02, 5.76, 41.07], [-11.63, 4.28, 39.12], [-14.51, 4.27, 39.11], [-13.0, 5.77, 39.01], [-11.63, 4.26, 37.0], [-14.51, 4.28, 37.0], [-13.15, 2.77, 36.92], [-13.0, 5.77, 34.88], [-11.64, 4.27, 34.85], [-14.51, 4.27, 34.86], [-13.14, 2.77, 32.83], [-11.64, 4.28, 32.66], [-14.49, 4.29, 32.64], [-13.0, 5.77, 30.65], [-11.62, 4.28, 30.6], [-14.53, 4.27, 30.63], [-1.62, 2.78, 40.98], [-1.5, 5.76, 41.07], [-0.11, 4.28, 39.12], [-3.0, 4.27, 39.11], [-1.48, 5.77, 39.01], [-0.11, 4.26, 37.0], [-2.99, 4.28, 37.0], [-1.63, 2.77, 36.92], [-1.49, 5.77, 34.89], [-0.11, 4.27, 34.87], [-3.0, 4.27, 34.87], [-1.63, 2.77, 32.86], [-0.11, 4.27, 32.7], [-2.97, 4.3, 32.66], [-1.47, 5.78, 30.72], [-0.11, 4.29, 30.68], [-2.98, 4.29, 30.65], [-15.88, 5.78, 40.98], [-16.04, 2.76, 41.07], [-14.65, 1.27, 39.12], [-0.26, 1.27, 39.11], [-16.02, 2.77, 39.01], [-14.65, 1.26, 37.0], [-0.25, 1.28, 37.0], [-15.89, 5.77, 36.92], [-16.01, 2.77, 34.93], [-14.65, 1.27, 34.85], [-0.26, 1.27, 34.88], [-15.88, 5.77, 32.86], [-14.64, 1.25, 32.66], [-0.27, 1.26, 32.69], [-16.06, 2.77, 30.69], [-14.68, 1.25, 30.61], [-0.26, 1.26, 30.7], [-7.38, 2.78, 40.98], [-7.26, 5.76, 41.07], [-5.87, 4.28, 39.12], [-8.75, 4.27, 39.11], [-7.24, 5.77, 39.01], [-5.87, 4.26, 37.0], [-8.75, 4.28, 37.0], [-7.39, 2.77, 36.92], [-7.24, 5.77, 34.9], [-5.87, 4.27, 34.86], [-8.76, 4.27, 34.88], [-7.38, 2.77, 32.87], [-5.88, 4.27, 32.68], [-8.75, 4.28, 32.69], [-7.25, 5.77, 30.7], [-5.88, 4.28, 30.61], [-8.75, 4.29, 30.7], [-4.36, 5.78, 40.98], [-4.52, 2.76, 41.07], [-3.13, 1.27, 39.12], [-6.02, 1.27, 39.11], [-4.5, 2.77, 39.01], [-3.13, 1.26, 37.0], [-6.01, 1.28, 37.0], [-4.37, 5.77, 36.92], [-4.5, 2.77, 34.92], [-3.14, 1.27, 34.86], [-6.01, 1.27, 34.87], [-4.37, 5.77, 32.85], [-3.12, 1.25, 32.68], [-6.03, 1.26, 32.66], [-4.51, 2.78, 30.68], [-3.13, 1.27, 30.62], [-6.03, 1.26, 30.64], [-10.12, 5.78, 40.98], [-10.28, 2.76, 41.07], [-8.89, 1.27, 39.12], [-11.77, 1.27, 39.11], [-10.26, 2.77, 39.01], [-8.89, 1.26, 37.0], [-11.77, 1.28, 37.0], [-10.13, 5.77, 36.92], [-10.27, 2.77, 34.93], [-8.9, 1.27, 34.88], [-11.78, 1.27, 34.87], [-10.13, 5.77, 32.87], [-8.89, 1.27, 32.71], [-11.79, 1.26, 32.64], [-10.22, 2.79, 30.68], [-8.9, 1.26, 30.69], [-11.76, 1.27, 30.63]], "relaxed_positions_A": [[-8.94, 0.07, 7.2], [-8.85, 2.76, 6.93], [-10.88, 2.94, 8.81], [-10.87, 5.78, 9.0], [-8.73, 0.08, 11.27], [-8.82, 2.79, 11.19], [-10.68, 2.99, 13.26], [-10.83, 5.79, 13.26], [-8.38, 5.99, 15.35], [-8.81, 2.79, 15.35], [-10.68, 2.99, 17.44], [-10.83, 5.79, 17.44], [-8.38, 5.99, 19.52], [-8.81, 2.79, 19.52], [-10.68, 2.99, 21.61], [-10.83, 5.79, 21.61], [-8.77, 0.07, 23.58], [-8.83, 2.78, 23.68], [-10.99, 2.88, 25.91], [-10.89, 5.73, 25.88], [-8.5, 0.05, 27.92], [-9.0, 2.74, 27.78], [-4.62, 0.07, 7.2], [-4.53, 2.76, 6.93], [-6.56, 2.94, 8.81], [-6.56, 5.78, 9.0], [-4.41, 0.08, 11.27], [-4.5, 2.79, 11.19], [-6.36, 2.99, 13.26], [-6.51, 5.79, 13.26], [-4.06, 5.99, 15.35], [-4.49, 2.79, 15.35], [-6.36, 2.99, 17.44], [-6.51, 5.79, 17.44], [-4.06, 5.99, 19.52], [-4.49, 2.79, 19.52], [-6.36, 2.99, 21.61], [-6.51, 5.79, 21.61], [-4.44, 0.06, 23.55], [-4.51, 2.81, 23.71], [-6.54, 3.0, 25.84], [-6.5, 5.82, 25.82], [-4.65, 0.03, 27.67], [-4.47, 2.74, 27.68], [-0.3, 0.07, 7.2], [-0.21, 2.76, 6.93], [-2.24, 2.94, 8.81], [-2.24, 5.78, 9.0], [-0.09, 0.08, 11.27], [-0.18, 2.79, 11.19], [-2.04, 2.99, 13.26], [-2.19, 5.79, 13.26], [0.26, 5.99, 15.35], [-0.17, 2.79, 15.35], [-2.04, 2.99, 17.44], [-2.19, 5.79, 17.44], [0.26, 5.99, 19.52], [-0.17, 2.79, 19.52], [-2.04, 2.99, 21.61], [-2.19, 5.79, 21.61], [-0.06, 0.04, 23.61], [-0.14, 2.79, 23.63], [-2.13, 2.99, 25.8], [-2.26, 5.79, 25.8], [-0.53, 0.11, 27.72], [-0.1, 2.75, 27.74], [-13.26, 0.07, 7.2], [-13.17, 2.76, 6.93], [-15.2, 2.94, 8.81], [-15.19, 5.78, 9.0], [-13.05, 0.08, 11.27], [-13.14, 2.79, 11.19], [-15.0, 2.99, 13.26], [-15.14, 5.79, 13.26], [-12.7, 5.99, 15.35], [-13.13, 2.79, 15.35], [-15.0, 2.99, 17.44], [-15.14, 5.79, 17.44], [-12.7, 5.99, 19.52], [-13.13, 2.79, 19.52], [-15.0, 2.99, 21.61], [-15.14, 5.79, 21.61], [-13.02, -0.01, 23.71], [-13.13, 2.77, 23.63], [-15.15, 2.93, 25.86], [-15.23, 5.75, 25.97], [-13.2, 0.13, 27.66], [-13.2, 2.77, 27.75], [-13.07, 2.82, 40.83], [-12.94, 5.81, 40.93], [-11.55, 4.32, 38.97], [-14.44, 4.32, 38.97], [-12.93, 5.82, 38.87], [-11.55, 4.31, 36.86], [-14.43, 4.33, 36.86], [-13.07, 2.82, 36.78], [-12.92, 5.82, 34.73], [-11.56, 4.32, 34.72], [-14.43, 4.32, 34.73], [-13.06, 2.82, 32.68], [-11.55, 4.32, 32.56], [-14.43, 4.32, 32.52], [-12.91, 5.81, 30.53], [-11.54, 4.32, 30.5], [-14.45, 4.32, 30.53], [-1.55, 2.82, 40.83], [-1.43, 5.81, 40.93], [-0.04, 4.32, 38.97], [-2.92, 4.32, 38.97], [-1.41, 5.82, 38.87], [-0.04, 4.31, 36.86], [-2.91, 4.33, 36.86], [-1.56, 2.82, 36.78], [-1.41, 5.81, 34.74], [-0.03, 4.32, 34.74], [-2.91, 4.31, 34.73], [-1.54, 2.82, 32.7], [-0.03, 4.32, 32.59], [-2.91, 4.33, 32.53], [-1.39, 5.82, 30.56], [-0.02, 4.33, 30.56], [-2.9, 4.33, 30.53], [-15.81, 5.82, 40.83], [-15.96, 2.81, 40.93], [-14.57, 1.32, 38.97], [-0.18, 1.32, 38.97], [-15.95, 2.82, 38.87], [-14.57, 1.31, 36.86], [-0.17, 1.33, 36.86], [-15.81, 5.82, 36.78], [-15.93, 2.82, 34.73], [-14.57, 1.32, 34.73], [-0.17, 1.32, 34.74], [-15.8, 5.82, 32.71], [-14.57, 1.31, 32.56], [-0.17, 1.32, 32.57], [-15.96, 2.81, 30.55], [-14.59, 1.3, 30.51], [-0.16, 1.3, 30.58], [-7.31, 2.82, 40.83], [-7.18, 5.81, 40.93], [-5.79, 4.32, 38.97], [-8.68, 4.32, 38.97], [-7.17, 5.82, 38.87], [-5.8, 4.31, 36.86], [-8.67, 4.33, 36.86], [-7.32, 2.82, 36.78], [-7.16, 5.82, 34.74], [-5.79, 4.32, 34.74], [-8.68, 4.32, 34.75], [-7.3, 2.82, 32.72], [-5.78, 4.32, 32.59], [-8.68, 4.32, 32.57], [-7.16, 5.82, 30.55], [-5.79, 4.33, 30.53], [-8.66, 4.33, 30.58], [-4.29, 5.82, 40.83], [-4.45, 2.81, 40.93], [-3.06, 1.32, 38.97], [-5.94, 1.32, 38.97], [-4.43, 2.82, 38.87], [-3.06, 1.31, 36.86], [-5.93, 1.33, 36.86], [-4.29, 5.82, 36.78], [-4.42, 2.82, 34.72], [-3.05, 1.32, 34.73], [-5.93, 1.32, 34.74], [-4.28, 5.82, 32.7], [-3.05, 1.32, 32.57], [-5.92, 1.33, 32.55], [-4.43, 2.82, 30.57], [-3.04, 1.32, 30.52], [-5.93, 1.32, 30.55], [-10.05, 5.82, 40.83], [-10.21, 2.81, 40.93], [-8.81, 1.32, 38.97], [-11.7, 1.32, 38.97], [-10.19, 2.82, 38.87], [-8.82, 1.31, 36.86], [-11.69, 1.33, 36.86], [-10.05, 5.82, 36.78], [-10.19, 2.82, 34.73], [-8.81, 1.32, 34.75], [-11.7, 1.32, 34.73], [-10.04, 5.82, 32.71], [-8.81, 1.33, 32.61], [-11.7, 1.31, 32.52], [-10.14, 2.83, 30.55], [-8.81, 1.31, 30.58], [-11.67, 1.31, 30.52]], "largest_force_eV_per_A": 0.057}, "notes_on_the_results": {"warnings": ["The comparison with measurements had no search of the whole zone, and took every spin–orbit shift from r²SCAN, so it doesn't test how the edges of GeTe are found here."]}, "run_times": ["structure search with the learned potential PET-MAD and D3 (190 atoms): 224 s on 16 vCPUs (Intel Xeon).", "r²SCAN+rVV10 potentials and edges of a bulk crystal in our DFT code (2 atoms): 11 s on 16 vCPUs (AMD EPYC).", "HSE06 band edges of a bulk crystal in our DFT code (2 atoms): 11 s on 16 vCPUs (AMD EPYC).", "r²SCAN+rVV10 relaxation of a slab in our DFT code, 5 runs (88 to 190 atoms): 150 to 2,524 s each on 16 vCPUs (AMD EPYC).", "r²SCAN+rVV10 single point of a slab in our DFT code, 2 runs (190 atoms): 278 to 658 s each on 60 vCPUs (AMD EPYC, Intel Xeon).", "r²SCAN+rVV10 single point of a slab in our DFT code, 3 runs (88 to 102 atoms): 65 to 109 s each on 16 vCPUs (AMD EPYC).", "HSE06 band edges of GeTe, at listed points and over the zone, in our DFT code (2 atoms): 11 s on 16 vCPUs (AMD EPYC).", "HSE06 band edges of GeTe over the zone, without and with spin–orbit coupling, each started from r²SCAN, in our DFT code (2 atoms): 110 s on 16 vCPUs (Intel Xeon)."]}